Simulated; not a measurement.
{"formula": "Ni4Zn9", "space_group": "I-43m", "property": "plasma frequency and Fermi velocity", "method": {"name": "r²SCAN", "program": "The DFT code and BoltzTraP2 26.3.1", "known_error": "In our tests on 28 metals, its plasma frequencies missed the measured ones by 13% in the median and were mostly too high, most of all in the magnets Fe and FeSn, at 1.7 and 2.6 times the measured."}, "notes": ["BoltzTraP2 interpolated the bands from 2856 irreducible k-points. The sums over the Fermi surface are at 300 K, without spin–orbit coupling. The plasma frequency is Drude's, unscreened. All electrons are taken to have one mean free path λ, which isn't calculated. Correlations that make electrons heavier are left out.", "These are the figures of the magnetic order that is given, and can change much with that order."], "caution": "The crystal's structure or ground state is in some doubt; see the notes after the results.", "structure": {"cell": {"a": 8.74}, "sites": [["Ni", "8c", 0.1007, 0.1007, 0.1007], ["Ni", "8c", 0.3319, 0.3319, 0.3319], ["Zn", "12e", 0.351, 0, 0], ["Zn", "24g", 0.2009, 0.2009, 0.5531]], "relaxed_in": "r²SCAN", "starting_structure": "a guess, made by putting other elements into another crystal's structure, and relaxing or resizing it with learned potentials"}, "values": {"plasma_frequency_eV": 4.59, "rms_fermi_velocity_1e5_m_per_s": 4.3, "resistivity_times_mean_free_path_1e-16_ohm_m2": 11.0, "spin_polarisation_of_current_percent": 8}, "ground_state": {"method": "r²SCAN", "program": "dft", "energy_above_hull_meV_per_atom": 68, "magnetic_order": "ferromagnetic", "kind_of_order_is_decided_in_this_method": false}, "notes_on_the_results": {"notes": ["The mean plasma frequency is 3.37 eV for the majority spin and 3.11 eV for the minority spin, which add in squares. In these sums the two spins have 0.25 and 0.31 states per eV and atom, with root-mean-square velocities of 4.72 and 3.92 × 10⁵ m/s. With one relaxation time, the current's spin polarisation is 8%, in favour of the majority spin.", "The remaining notes are on the crystal's structure and ground state.", "The magnetic order is undecided, since the lowest states are too close to rank with confidence. DFT often gives a metal weak moments that the real one lacks, so this one's may not be real."]}, "run_times": {"this_property": ["r²SCAN single point with band energies, 23 runs (26 atoms, 256 k-points, spin-polarised): from 58 s (bands at 16 k-points) to 8.9 min (bands at 353 k-points) on 16 vCPUs, summing to 2.1 h.", "BoltzTraP2, band interpolation and Boltzmann transport, 7 runs (26 atoms): from 16 s (21 bands, 16 irreducible k-points) to 2.4 min (23 bands, 2,856 irreducible k-points) on 4 vCPUs, summing to 5.0 min.", "Together these used 35 vCPU-hours."]}}